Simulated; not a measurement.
{"formula": "LiCa3Sb2H", "space_group": "Pnma", "property": "orbital make-up of the electronic states", "method": {"name": "r²SCAN, with Löwdin's projections of the states", "program": "our DFT code", "known_error": "In our tests on 61 crystals, our DFT code and VASP agreed within 0.05 eV on a centre and 1 point on a share nine times in ten, but another choice of orbitals often changes a share by 10 to 60% of itself, and typically moves a centre by 0.1 eV, or by 0.3 for an early metal's d and 0.7 for a metal's p."}, "notes": ["Our DFT code projects the states on free atoms' orbitals, made orthogonal by Löwdin's method, and our own script averages over energy, so counts and shares are approximate.", "A shell's centre is the mean energy of the middle 80% of its filled states, over all its element's atoms, and its marks are the means around their 10% and 90% points. Its count includes its share of the bonds, so a formally empty shell has one too.", "Energies are from the valence-band top, and states are counted down to −12 eV, or −17 for Sb 5s and Sb 5p. A shell may have gaps between its marks, so its centre is a mean and needn't be a level. Weight in a distant band can pull a mark far out, and the centre too.", "The shares of the highest filled and the lowest empty state are means over any states that are degenerate with them. Those within 0.3 eV can differ, since a flatter band nearby can outweigh that state.", "The rest of the states lies in shells that aren't named, such as most elements' outer s, or in no orbital, as between the atoms. Most metals' empty p shells aren't projected on, so their neighbours' counts and shares take in part of that weight.", "The empty d shell of Ca is projected on for the shares, and not for the counts.", "The d shell of Ca is wide enough to take in part of the neighbours' states, so its weight in the filled states can be too high.", "These states are calculated without spin–orbit coupling, which would split Sb 5p.", "The remaining notes are on the crystal's structure and ground state.", "The gap in r²SCAN is typically 20 to 30% too narrow, by our tests."], "structure": {"cell": {"a": 12.07, "b": 4.535, "c": 12.326}, "sites": [["Li", "4c", 0.1322, 0.25, 0.1384], ["Ca", "4c", 0.0597, 0.25, 0.3758], ["Ca", "4c", 0.2186, 0.25, 0.7112], ["Ca", "4c", 0.361, 0.25, 0.4369], ["Sb", "4c", 0.3162, 0.25, 0.0126], ["Sb", "4c", 0.4848, 0.25, 0.6767], ["H", "4c", 0.2327, 0.25, 0.2805]], "relaxed_in": "r²SCAN", "starting_structure": "a guess, made by putting other elements into another crystal's structure, and relaxing or resizing it with learned potentials"}, "values": {"filled_shells": {"Sb 5s": {"electrons_per_atom": 1.7, "centre_eV": -8.31, "lower_mark_eV": -8.7, "upper_mark_eV": -7.4}, "Sb 5p": {"electrons_per_atom": 5.0, "centre_eV": -1.35, "lower_mark_eV": -2.5, "upper_mark_eV": -0.5}, "H 1s": {"electrons_per_atom": 1.6, "centre_eV": -3.63, "lower_mark_eV": -4.3, "upper_mark_eV": -1.4}}, "shares_within_0.3_eV_of_the_valence_band_top_percent": {"Sb 5p": 76, "Ca 3d": 21, "H 1s": 1, "the rest": 2}, "shares_within_0.3_eV_of_the_conduction_band_bottom_percent": {"Ca 3d": 80, "Sb 5p": 3, "the rest": 17}, "shares_of_the_highest_filled_state_percent": {"Sb 5p": 78, "Ca 3d": 20, "the rest": 2}, "shares_of_the_lowest_empty_state_percent": {"Ca 3d": 80, "Sb 5p": 2, "the rest": 17}}, "ground_state": {"method": "r²SCAN", "program": "our DFT code", "energy_above_hull_meV_per_atom": 4, "magnetic_order": "none"}, "run_times": {"this_property": ["Our DFT code, r²SCAN single point with density of states, 2 runs (28 atoms, 54 k-points, 300-point k-mesh for the density of states): 74 s to 2.2 min each on 16 vCPUs (Intel Xeon).", "Of these, the runs added for the analysis of the shells (methods run: r²SCAN) used 20 vCPU-minutes.", "Of these, the runs added for the analysis of the band edges (methods run: r²SCAN) used 36 vCPU-minutes.", "A calculation may also rest on runs that weren't added for it."]}}